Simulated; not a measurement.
{"material": "Fm-3m NiO(100) on I4/mcm RbN₃(112)", "family": "junctions of semiconductors and insulators", "design": {"substrate": "RbN3", "film": "NiO", "fit": 1}, "method": "One abrupt interface between two stoichiometric slabs in vacuum, at 0 K, with the film strained to the substrate. Indices are on the axes of each space group's standard setting. Each crystal was relaxed beforehand in r²SCAN+rVV10 in VASP. The learned potential PET-MAD ranked its faces and endings, and with D3 chose the arrangement, and but for magnetic metals and some other magnets set the film's thinning and inner displacements and each slab's far face, which DFT holds as they are. r²SCAN+rVV10 in our DFT code (PAW, 480 eV, dipole correction) relaxed up to 6 Å on each side of the interface, and the same atoms of each slab alone, for up to three pairs of endings. The values are those of the pair with the highest work of separation less the cost of its two cuts, which is the potential's less what the bare slabs gain in DFT. Band edges are those of the unstrained bulk crystals in HSE06, plus any spin–orbit shift from r²SCAN in VASP, lined up by the atoms' potentials in each slab's middle, and followed to the interface along any field there.", "check_against_measurements": {"summary": "The valence offsets were compared with published measurements on 103 pairs, whatever face was measured, and the conduction offsets on 40, many of them derived from measured gaps. They were 0.91 and 0.93 eV off (root mean square). Half of the valence offsets were within 0.38 eV, but 19 missed by over 1 eV, and the worst by 3.9 eV. Sorted afterwards, those with a face that is said to be made neutral by a partly filled plane, or with a warning of a field, did no better than predicting no change, and those with a gap of over 6 eV were about 1.2 eV off. The work and the dipole are unchecked. About a fifth of the library was added after this comparison: most of its magnets, ordered alloys and semimetals, every crystal of over 24 atoms, and those with Pr, Nd or a noble gas.", "properties": {"valence offset": {"bar": "missed, with a mean error in a change of 0.92 eV, against a bar of 0.35 and 1.76 for predicting no change", "least_change_taken_as_resolved": "0.95 eV"}, "conduction offset": {"bar": "missed, with a mean error in a change of 0.70 eV, against a bar of 0.35 and 1.42 for predicting no change", "least_change_taken_as_resolved": "0.95 eV"}}}, "known_limit": "Our DFT code often warns that a k-mesh, which is shifted off Γ, lacks the crystal's symmetry. For 107 bulk crystals with that warning, the HSE06 gaps were within 0.1 eV of VASP's. Its effect on the slabs is untested.", "warnings": ["HSE06 can miss a magnet's gap by over 1 eV. It makes those of iron(III)'s and chromium(III)'s oxides too wide, and those of manganese(II)'s compounds too narrow.", "Nothing tests how far the two crystals would react in time, or whether this interface could be grown. Other faces, endings or oxygen contents can give very different values."], "substrate": {"formula": "RbN3", "space_group": "I4/mcm", "lattice_lengths_A": [6.255, 6.255, 7.357], "face": "(112)", "cells_in_the_ending": 1, "outer_planes_before_relaxing": "N, Rb₂N₄ at 0.8 Å, N at 1.5 Å, N at 2.8 Å", "on_the_relaxed_bare_face": "each element's outermost atom lies at a depth of 0.0 Å for N and 0.5 Å for Rb", "hse06_gap_eV": 5.56, "r2scan_rvv10_gap_without_spin_orbit_coupling_eV": 4.67, "spin_orbit_coupling_included": true, "bare_ionisation_energy_eV": 5.42, "bare_electron_affinity_eV": -0.13}, "film": {"formula": "NiO", "space_group": "Fm-3m", "lattice_lengths_A": [4.149, 4.149, 4.149], "face": "(100)", "cells_in_the_ending": 1, "outer_planes_before_relaxing": "Ni₂O₂, Ni₂O₂ at 2.1 Å", "on_the_relaxed_bare_face": "each element's outermost atom lies at a depth of 0.0 Å for O and 0.0 Å for Ni", "space_group_note": "The group is that without the spins. The cell was relaxed in a magnetic order of lower symmetry.", "note": "The lattice lengths are the unstrained crystal's, and the bare levels the strained film's.", "hse06_gap_eV": 4.63, "r2scan_rvv10_gap_without_spin_orbit_coupling_eV": 2.4, "spin_orbit_coupling_included": false, "bare_ionisation_energy_eV": 6.05, "bare_electron_affinity_eV": 1.42}, "fit": "3 cells of NiO(100) on 1 of RbN₃(112), with [01-1] along [11-1], in 50.9 Å² and 164 atoms; the film is strained by +0.4% and −1.9% in the plane and +0.6% along its normal", "values": {"valence_offset_eV": 0.95, "conduction_offset_eV": 0.02, "work_of_separation_J_per_m2": 0.63, "shortest_distance_across_A": 2.12, "interface_dipole_eV": 1.57, "alignment": "between types I and II, as the two conduction edges are nearly level"}, "standard_errors": {}, "definitions": {"valence_offset_eV": "The film's valence edge less the substrate's.", "conduction_offset_eV": "The film's conduction edge less the substrate's.", "work_of_separation_J_per_m2": "The energy to part the interface into two relaxed slabs, with the film still strained.", "shortest_distance_across_A": "The shortest distance between an atom of the substrate and one of the film.", "interface_dipole_eV": "How far joining raises the film's levels against the substrate's, from where a common vacuum level puts them."}, "search": ["the learned potential PET-MAD, with D3's dispersion, relaxed 32 placings, and has a work of separation of 0.63 J/m² for this one", "RbN₃ ends, before relaxing and in one cell of its face, in N, Rb₂N₄ at 0.8 Å, N at 1.5 Å, N at 2.8 Å", "NiO ends, before relaxing and in one cell of its face, in Ni₂O₂, Ni₂O₂ at 2.1 Å", "the potential has no spin, and was given Mg in place of Ni"], "other_endings": [], "bonding": "shortest distance across 2.12 Å (Ni–N, the film's atom first); contacts within 1.17 times their covalent radii and 0.7 Å of both atoms' shortest: Ni–N 2.0 per nm² at 2.12 Å, O–Rb 3.9 per nm² at 2.99 Å, Ni–Rb 7.9 per nm² at 3.09–3.63 Å", "magnetism": ["bulk NiO is antiferromagnetic, with 1.6 µB on Ni, which came lowest from 3 collinear starts in VASP's r²SCAN before it was relaxed, by 170 meV for each magnetic atom; longer and non-collinear orders weren't tried, and the real crystal's may differ", "in our DFT code's spheres, which differ from VASP's, its magnetic atoms nearest the interface have 1.5 to 1.6 µB on Ni, against 1.6 µB on Ni at the bare face; inside the slab they have 1.6 µB on Ni", "NiO's cells are counted as magnetic ones, and its slab's moments needn't cancel", "with spins started as in the bulk, the joined cell has 0.0 µB, and its parts 0.0"], "moments_of_the_structures_atoms_bohr_magnetons": [0.0, 0.0, 0.0, -0.0, -0.0, 0.0, 0.0, -0.0, 0.0, -0.0, -0.0, 0.0, 0.0, -0.0, -0.0, 0.0, -0.0, -0.0, -0.0, -0.0, -0.0, 0.0, 0.0, 0.0, -0.0, 0.0, 0.0, -0.0, 0.0, -0.0, -0.0, 0.0, -0.0, 0.0, 0.0, -0.0, 0.0, -0.0, -0.0, -0.0, -0.0, -0.0, -0.0, -0.0, 0.0, 0.0, 0.0, 0.0, -0.02, 0.0, 0.0, -0.0, -0.0, -0.01, -0.01, -0.0, 1.56, 0.06, -1.56, -0.06, 1.57, -0.03, -1.57, 0.03, 1.56, -0.0, -1.56, 0.0, 1.57, -0.0, -1.57, 0.0, 1.56, -0.0, -1.56, 0.0, 1.56, 0.0, -1.56, 0.0, 1.56, -0.0, -1.55, 0.0, 1.56, 0.04, -1.56, -0.02, 1.51, -0.04, -1.57, 0.05, 1.56, 0.06, -1.56, -0.06, 1.57, -0.03, -1.57, 0.03, 1.56, -0.0, -1.56, 0.0, 1.57, -0.0, -1.57, 0.0, 1.56, -0.0, -1.56, 0.0, 1.56, 0.0, -1.56, 0.0, 1.56, -0.0, -1.55, 0.0, 1.57, 0.04, -1.56, -0.02, 1.51, -0.06, -1.57, 0.06, 1.56, 0.06, -1.56, -0.06, 1.57, -0.03, -1.57, 0.03, 1.56, -0.0, -1.56, 0.0, 1.57, -0.0, -1.57, 0.0, 1.56, -0.0, -1.56, 0.0, 1.56, 0.0, -1.56, -0.0, 1.56, -0.0, -1.55, 0.0, 1.57, 0.04, -1.56, -0.0, 1.52, -0.06, -1.58, 0.06], "structure": {"cell_A": [[5.753, 0.0, 0.0], [0.0, 8.846, 0.0], [0.0, 0.0, 50.4]], "symbols": "N Rb Rb N N N N N N Rb Rb N N N N N N Rb Rb N N N N N N Rb Rb N N N N N N Rb Rb N N N N N N Rb Rb N N N N N N Rb Rb N N N N N Ni O Ni O Ni O Ni O Ni O Ni O Ni O Ni O Ni O Ni O Ni O Ni O Ni O Ni O Ni O Ni O Ni O Ni O Ni O Ni O Ni O Ni O Ni O Ni O Ni O Ni O Ni O Ni O Ni O Ni O Ni O Ni O Ni O Ni O Ni O Ni O Ni O Ni O Ni O Ni O Ni O Ni O Ni O Ni O Ni O Ni O Ni O Ni O Ni O Ni O Ni O Ni O Ni O Ni O", "substrate_atoms": 56, "positions_from_the_learned_potential_A": [[0.12, 6.64, 6.55], [1.95, 8.81, 6.98], [1.95, 4.46, 6.98], [4.86, 6.64, 7.13], [4.84, 2.22, 7.07], [4.84, 1.04, 7.08], [4.85, 3.39, 7.06], [3.83, 6.64, 7.72], [2.27, 2.22, 8.99], [4.3, 4.43, 9.86], [4.29, 8.84, 9.86], [1.41, 2.22, 9.79], [1.42, 6.63, 9.83], [1.42, 5.46, 9.84], [1.42, 7.81, 9.83], [0.55, 2.22, 10.59], [4.71, 6.63, 11.95], [0.92, -0.0, 12.71], [0.92, 4.42, 12.71], [3.8, 6.63, 12.71], [3.8, 2.21, 12.71], [3.8, 1.03, 12.71], [3.8, 3.39, 12.71], [2.89, 6.63, 13.47], [1.31, 2.21, 14.78], [3.27, 4.42, 15.54], [3.27, -0.0, 15.54], [0.4, 2.21, 15.54], [0.4, 6.63, 15.54], [0.4, 5.45, 15.54], [0.4, 7.82, 15.54], [5.24, 2.21, 16.29], [3.66, 6.63, 17.61], [5.62, -0.0, 18.37], [5.62, 4.42, 18.37], [2.75, 6.63, 18.37], [2.75, 2.21, 18.37], [2.75, 1.03, 18.37], [2.75, 3.39, 18.37], [1.84, 6.63, 19.12], [0.26, 2.21, 20.55], [2.25, 4.41, 21.18], [2.25, 0.02, 21.18], [5.12, 2.21, 21.31], [5.15, 6.63, 21.25], [5.15, 5.45, 21.26], [5.15, 7.8, 21.25], [4.22, 2.21, 22.08], [2.76, 6.64, 23.28], [4.62, 8.8, 23.99], [4.62, 4.46, 23.99], [1.79, 6.63, 23.94], [1.59, 2.2, 24.41], [1.59, 1.02, 24.43], [1.59, 3.37, 24.42], [0.82, 6.63, 24.6], [4.0, 0.73, 43.84], [5.44, 2.2, 43.85], [1.12, 0.73, 43.83], [2.56, 2.2, 43.85], [5.44, 2.2, 41.73], [1.12, 0.73, 41.71], [2.56, 2.2, 41.73], [4.0, 0.73, 41.71], [1.13, 0.73, 39.62], [2.56, 2.2, 39.6], [4.0, 0.73, 39.62], [5.44, 2.2, 39.6], [2.57, 2.2, 37.5], [4.0, 0.73, 37.5], [5.44, 2.2, 37.5], [1.13, 0.73, 37.5], [4.01, 0.73, 35.41], [5.45, 2.2, 35.41], [1.13, 0.73, 35.41], [2.57, 2.2, 35.41], [5.45, 2.2, 33.32], [1.14, 0.73, 33.32], [2.58, 2.2, 33.32], [4.01, 0.73, 33.32], [1.13, 0.73, 31.2], [2.57, 2.2, 31.23], [4.01, 0.73, 31.2], [5.45, 2.2, 31.23], [2.55, 2.2, 29.1], [4.02, 0.73, 29.14], [5.47, 2.2, 29.08], [1.13, 0.73, 29.12], [4.0, 0.74, 27.09], [5.44, 2.2, 26.94], [1.16, 0.72, 26.87], [2.59, 2.2, 27.05], [4.0, 3.68, 43.84], [5.44, 5.15, 43.85], [1.12, 3.68, 43.83], [2.56, 5.15, 43.85], [5.44, 5.15, 41.73], [1.12, 3.68, 41.71], [2.56, 5.15, 41.73], [4.0, 3.68, 41.71], [1.13, 3.68, 39.62], [2.56, 5.15, 39.6], [4.0, 3.68, 39.62], [5.44, 5.15, 39.6], [2.57, 5.15, 37.5], [4.0, 3.68, 37.5], [5.44, 5.15, 37.5], [1.13, 3.68, 37.5], [4.01, 3.68, 35.41], [5.45, 5.15, 35.41], [1.13, 3.68, 35.41], [2.57, 5.15, 35.41], [5.45, 5.15, 33.32], [1.14, 3.68, 33.32], [2.58, 5.15, 33.32], [4.01, 3.68, 33.32], [1.13, 3.68, 31.2], [2.57, 5.15, 31.23], [4.01, 3.68, 31.2], [5.45, 5.15, 31.23], [2.55, 5.16, 29.08], [4.02, 3.68, 29.14], [5.47, 5.15, 29.08], [1.13, 3.68, 29.12], [4.0, 3.66, 27.09], [5.42, 5.13, 26.97], [1.16, 3.68, 26.87], [2.59, 5.15, 26.98], [4.0, 6.63, 43.84], [5.44, 8.1, 43.85], [1.12, 6.63, 43.83], [2.56, 8.1, 43.85], [5.44, 8.1, 41.73], [1.12, 6.63, 41.71], [2.56, 8.1, 41.73], [4.0, 6.63, 41.71], [1.13, 6.63, 39.62], [2.56, 8.1, 39.6], [4.0, 6.63, 39.62], [5.44, 8.1, 39.6], [2.57, 8.1, 37.5], [4.0, 6.63, 37.5], [5.44, 8.1, 37.5], [1.13, 6.63, 37.5], [4.01, 6.63, 35.41], [5.45, 8.1, 35.41], [1.13, 6.63, 35.41], [2.57, 8.1, 35.41], [5.45, 8.1, 33.32], [1.14, 6.63, 33.32], [2.58, 8.1, 33.32], [4.01, 6.63, 33.32], [1.13, 6.63, 31.2], [2.57, 8.1, 31.23], [4.01, 6.63, 31.2], [5.45, 8.1, 31.23], [2.55, 8.09, 29.08], [4.01, 6.62, 29.12], [5.47, 8.1, 29.08], [1.13, 6.63, 29.11], [4.0, 6.63, 27.05], [5.42, 8.12, 26.97], [1.11, 6.63, 26.81], [2.59, 8.1, 26.98]], "relaxed_positions_A": [[0.12, 6.64, 6.55], [1.95, 8.81, 6.98], [1.95, 4.46, 6.98], [4.86, 6.64, 7.13], [4.84, 2.22, 7.07], [4.84, 1.04, 7.08], [4.85, 3.39, 7.06], [3.83, 6.64, 7.72], [2.27, 2.22, 8.99], [4.3, 4.43, 9.86], [4.29, 8.84, 9.86], [1.41, 2.22, 9.79], [1.42, 6.63, 9.83], [1.42, 5.46, 9.84], [1.42, 7.81, 9.83], [0.55, 2.22, 10.59], [4.71, 6.63, 11.95], [0.92, 0.0, 12.71], [0.92, 4.42, 12.71], [3.8, 6.63, 12.71], [3.8, 2.21, 12.71], [3.8, 1.03, 12.71], [3.8, 3.39, 12.71], [2.89, 6.63, 13.47], [1.31, 2.21, 14.78], [3.27, 4.42, 15.54], [3.27, 0.0, 15.54], [0.4, 2.21, 15.54], [0.4, 6.63, 15.54], [0.4, 5.45, 15.54], [0.4, 7.82, 15.54], [5.24, 2.21, 16.29], [3.66, 6.63, 17.61], [5.62, 0.0, 18.37], [5.62, 4.42, 18.37], [2.75, 6.63, 18.37], [2.75, 2.21, 18.37], [2.75, 1.03, 18.37], [2.75, 3.39, 18.37], [1.84, 6.63, 19.12], [0.23, 2.21, 20.52], [2.24, 4.4, 21.28], [2.24, 0.02, 21.28], [5.1, 2.21, 21.3], [5.14, 6.63, 21.24], [5.14, 5.45, 21.25], [5.14, 7.81, 21.24], [4.22, 2.21, 22.08], [2.73, 6.63, 23.27], [4.62, 8.77, 24.17], [4.62, 4.49, 24.17], [1.81, 6.63, 24.01], [1.6, 2.2, 24.4], [1.59, 1.02, 24.43], [1.59, 3.38, 24.42], [0.89, 6.63, 24.74], [3.98, 0.73, 43.73], [5.42, 2.2, 43.75], [1.11, 0.73, 43.73], [2.54, 2.2, 43.75], [5.42, 2.2, 41.63], [1.11, 0.73, 41.61], [2.54, 2.2, 41.63], [3.98, 0.73, 41.61], [1.11, 0.73, 39.52], [2.55, 2.2, 39.5], [3.98, 0.73, 39.52], [5.42, 2.2, 39.5], [2.55, 2.2, 37.4], [3.98, 0.73, 37.4], [5.42, 2.2, 37.4], [1.11, 0.73, 37.4], [3.99, 0.73, 35.31], [5.43, 2.2, 35.31], [1.11, 0.73, 35.31], [2.55, 2.2, 35.31], [5.43, 2.2, 33.22], [1.12, 0.73, 33.22], [2.56, 2.2, 33.22], [3.99, 0.73, 33.22], [1.12, 0.73, 31.14], [2.56, 2.2, 31.15], [4.0, 0.73, 31.15], [5.44, 2.2, 31.14], [2.56, 2.2, 29.08], [4.01, 0.73, 29.1], [5.46, 2.2, 29.04], [1.13, 0.73, 29.03], [4.01, 0.75, 27.08], [5.45, 2.2, 26.95], [1.17, 0.73, 26.91], [2.6, 2.2, 27.04], [3.98, 3.68, 43.73], [5.42, 5.15, 43.75], [1.11, 3.68, 43.73], [2.54, 5.15, 43.75], [5.42, 5.15, 41.63], [1.11, 3.68, 41.61], [2.54, 5.15, 41.63], [3.98, 3.68, 41.61], [1.11, 3.68, 39.52], [2.55, 5.15, 39.5], [3.98, 3.68, 39.52], [5.42, 5.15, 39.5], [2.55, 5.15, 37.4], [3.98, 3.68, 37.4], [5.42, 5.15, 37.4], [1.11, 3.68, 37.4], [3.99, 3.68, 35.31], [5.43, 5.15, 35.31], [1.11, 3.68, 35.31], [2.55, 5.15, 35.31], [5.43, 5.15, 33.22], [1.12, 3.68, 33.22], [2.56, 5.15, 33.22], [3.99, 3.68, 33.22], [1.12, 3.68, 31.14], [2.56, 5.15, 31.14], [4.0, 3.68, 31.15], [5.44, 5.15, 31.14], [2.56, 5.16, 29.04], [4.01, 3.68, 29.1], [5.46, 5.15, 29.03], [1.13, 3.68, 29.03], [4.01, 3.66, 27.08], [5.42, 5.12, 26.97], [1.17, 3.68, 26.92], [2.61, 5.15, 26.98], [3.98, 6.63, 43.73], [5.42, 8.1, 43.75], [1.11, 6.63, 43.73], [2.54, 8.1, 43.75], [5.42, 8.1, 41.63], [1.11, 6.63, 41.61], [2.54, 8.1, 41.63], [3.98, 6.63, 41.61], [1.11, 6.63, 39.52], [2.55, 8.1, 39.5], [3.98, 6.63, 39.52], [5.42, 8.1, 39.5], [2.55, 8.1, 37.4], [3.98, 6.63, 37.4], [5.42, 8.1, 37.4], [1.11, 6.63, 37.4], [3.99, 6.63, 35.31], [5.43, 8.1, 35.31], [1.11, 6.63, 35.31], [2.55, 8.1, 35.31], [5.43, 8.1, 33.22], [1.12, 6.63, 33.22], [2.56, 8.1, 33.22], [3.99, 6.63, 33.22], [1.13, 6.63, 31.13], [2.56, 8.1, 31.14], [4.0, 6.63, 31.14], [5.44, 8.1, 31.14], [2.56, 8.09, 29.04], [4.01, 6.63, 29.07], [5.46, 8.1, 29.03], [1.13, 6.63, 29.02], [4.01, 6.63, 27.04], [5.42, 8.13, 26.97], [1.12, 6.63, 26.85], [2.61, 8.1, 26.98]], "largest_force_eV_per_A": 0.055}, "run_times": ["structure search with the learned potential PET-MAD and D3 (164 atoms): 317 s on 16 vCPUs (AMD EPYC).", "r²SCAN+rVV10 potentials and edges of a bulk crystal in our DFT code, 2 runs (4 to 8 atoms): 7 s each on 16 vCPUs (AMD EPYC).", "HSE06 band edges of a bulk crystal in our DFT code, 2 runs (4 to 8 atoms): 7 to 9 s each on 16 vCPUs (AMD EPYC).", "r²SCAN+rVV10 relaxation of a slab in our DFT code, 3 runs (56 to 164 atoms): 48 to 2,073 s each on 16 vCPUs (Intel Xeon).", "r²SCAN+rVV10 single point of a slab in our DFT code (164 atoms): 325 s on 60 vCPUs (Intel Xeon).", "r²SCAN+rVV10 single point of a slab in our DFT code, 2 runs (56 to 108 atoms): 30 to 236 s each on 16 vCPUs (Intel Xeon)."]}